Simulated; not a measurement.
{"material": "amorphous Ge₁₅Se₆₃.₈S₂₁.₂", "family": "chalcogenide glasses", "design": {"Ge": 15, "As": 0, "Sb": 0, "Si": 0, "Ga": 0, "chalcogens": {"Se": 75, "S": 25}}, "nominal_atomic_percent": {"Ge": 15, "Se": 63.75, "S": 21.25}, "method": "One small cell of this glass, which a learned potential quenched from the melt. r²SCAN-D3 in the DFT code relaxed the atoms without spin, in a cell whose volume the potential had set, and HSE06 was run on the result. A gap lies between a cell's highest filled and lowest empty levels at Γ. The gap without tail states leaves about four orbitals per hundred atoms out of each band. The formation energy is from the elements' crystals, with no correction. The quench is many orders of magnitude faster than any real melt's, and the glass has no hydrogen or pores, so a deposited film may be denser or lighter. This composition may crystallise or unmix when it is really melted. In tests r²SCAN-D3 lowered the potential's resting cells by 20 to 75 meV/atom, so the potential's structures are approximate.", "check_against_measurements": "None of these values has been checked against measurements.", "atoms_in_the_cell": {"Ge": 12, "S": 17, "Se": 51}, "shows_crystalline_order": false, "formation_energy_ev_per_atom": -0.051, "r2scan_gap_ev": 1.375, "r2scan_gap_without_tail_states_ev": 1.881, "hse06_gap_ev": 2.005, "hse06_gap_without_tail_states_ev": 2.54, "relaxation": {"converged": true, "steps": 76, "energy_change_ev": -4.893, "largest_force_left_ev_per_angstrom": 0.045}, "structure_from_the_learned_potential": {"cubic_cell_side_angstrom": 13.595, "positions_angstrom": {"Ge": [[10.133, 0.666, 4.22], [9.105, 12.268, 6.977], [3.377, 4.499, 7.638], [12.689, 7.521, 0.55], [2.287, 12.0, 6.137], [5.535, 11.236, 12.77], [10.2, 12.702, 1.025], [5.653, 6.967, 5.65], [5.486, 4.71, 10.214], [11.787, 8.386, 11.026], [11.311, 9.53, 7.599], [12.446, 12.791, 6.341]], "S": [[4.1, 13.295, 5.869], [10.881, 13.324, 7.815], [12.338, 0.627, 4.623], [4.629, 8.203, 4.063], [1.722, 10.206, 11.711], [11.965, 11.715, 1.986], [8.149, 13.401, 10.017], [9.278, 2.33, 5.489], [9.693, 3.729, 10.781], [11.715, 9.214, 13.092], [5.83, 8.057, 7.632], [0.702, 6.599, 12.893], [2.253, 10.008, 0.049], [4.032, 6.358, 10.653], [7.055, 0.684, 13.199], [0.183, 8.329, 2.342], [1.476, 3.398, 7.139]], "Se": [[0.854, 13.271, 7.508], [8.404, 11.165, 1.387], [12.985, 12.924, 12.318], [11.171, 7.158, 7.133], [4.388, 9.322, 0.078], [13.554, 12.914, 1.022], [11.148, 5.791, 1.163], [6.209, 3.938, 12.338], [5.249, 10.12, 7.149], [1.325, 2.901, 11.158], [2.887, 9.946, 7.21], [9.806, 1.246, 1.939], [9.013, 10.069, 7.873], [5.565, 5.796, 0.034], [7.873, 10.732, 12.726], [8.998, 6.744, 12.476], [7.944, 6.679, 5.018], [4.859, 3.004, 2.074], [1.353, 11.545, 3.993], [9.547, 7.833, 10.444], [4.763, 11.53, 10.546], [12.617, 10.044, 9.526], [6.31, 9.091, 2.904], [3.182, 12.266, 2.608], [6.662, 1.171, 11.075], [6.764, 7.559, 12.669], [12.029, 5.406, 3.321], [11.541, 2.666, 10.21], [8.977, 12.215, 4.593], [7.94, 3.396, 4.068], [12.382, 10.496, 5.672], [4.968, 12.258, 4.138], [7.247, 5.561, 8.841], [2.793, 6.481, 8.853], [2.78, 2.917, 13.009], [13.208, 6.45, 10.981], [12.819, 2.952, 12.172], [2.575, 12.185, 11.096], [13.33, 6.491, 7.754], [1.265, 2.959, 1.221], [7.296, 13.47, 8.003], [10.64, 12.998, 12.289], [12.472, 7.64, 3.977], [8.195, 8.914, 4.332], [4.583, 4.842, 5.612], [0.302, 4.901, 6.035], [4.453, 2.951, 9.064], [6.169, 1.892, 3.711], [8.609, 3.636, 8.845], [5.215, 13.284, 0.368], [2.736, 2.671, 3.028]]}}, "structure_relaxed_by_dft": {"cubic_cell_side_angstrom": 13.595, "positions_angstrom": {"Ge": [[9.952, 0.908, 4.283], [9.032, 12.358, 7.202], [3.42, 4.532, 7.414], [12.806, 7.662, 0.595], [2.114, 11.901, 6.209], [5.771, 10.801, 12.946], [10.226, 12.595, 1.207], [5.918, 7.058, 5.868], [5.213, 4.594, 10.229], [11.538, 8.35, 11.136], [11.24, 9.54, 7.65], [12.312, 12.978, 6.535]], "S": [[4.029, 13.102, 6.074], [10.784, 13.417, 8.096], [12.129, 0.842, 4.858], [5.101, 8.399, 4.253], [2.08, 9.994, 11.556], [12.105, 11.824, 2.128], [8.09, 13.05, 10.225], [8.966, 2.742, 5.2], [9.826, 3.111, 10.075], [11.64, 9.267, 13.16], [5.655, 8.185, 7.813], [0.745, 7.037, 12.693], [2.334, 10.383, 13.542], [3.832, 6.328, 10.545], [7.203, 0.393, 13.316], [0.4, 8.444, 2.306], [1.508, 3.885, 6.427]], "Se": [[0.813, 13.417, 7.535], [8.482, 11.027, 1.758], [13.005, 12.834, 12.615], [11.245, 7.225, 7.083], [4.256, 9.424, 0.62], [13.32, 13.462, 1.235], [11.27, 5.986, 1.367], [5.539, 3.78, 12.437], [4.824, 10.113, 7.279], [1.192, 3.123, 11.303], [2.417, 9.76, 7.204], [9.756, 1.21, 1.964], [8.924, 10.052, 7.756], [5.731, 5.942, 13.331], [8.024, 10.102, 13.244], [9.27, 5.824, 12.055], [8.249, 6.659, 5.456], [4.689, 2.292, 1.857], [1.426, 11.445, 3.969], [9.306, 7.711, 10.628], [5.433, 10.494, 10.608], [12.365, 10.048, 9.672], [6.617, 7.952, 2.706], [2.866, 12.964, 2.89], [7.347, 1.278, 11.319], [8.01, 6.168, 0.371], [12.285, 5.693, 3.477], [11.671, 3.987, 9.062], [8.788, 12.499, 4.85], [7.76, 3.534, 3.567], [12.286, 10.696, 5.834], [4.753, 12.353, 4.116], [7.119, 5.454, 9.093], [2.801, 6.535, 8.575], [0.253, 3.092, 13.532], [12.887, 6.339, 11.172], [13.148, 2.324, 9.891], [3.33, 11.526, 10.566], [13.486, 6.736, 7.808], [1.78, 4.531, 1.045], [7.081, 13.203, 8.248], [10.642, 13.086, 12.49], [12.568, 7.96, 3.95], [8.541, 8.45, 3.934], [5.077, 4.83, 5.736], [0.993, 5.958, 5.84], [4.123, 2.899, 8.987], [6.085, 1.753, 3.574], [8.232, 3.391, 8.633], [5.255, 13.016, 0.083], [2.675, 3.327, 2.788]]}}, "run_times": ["a learned potential's quench at 0.5 K/ps in LAMMPS, 4 melts to a run, 4 runs (400 atoms): 5,446 to 5,536 s each on 4 vCPUs (AMD EPYC).", "a learned potential's quench of 6 small cells in LAMMPS (80 atoms): 241 s on 4 vCPUs (AMD EPYC).", "r²SCAN-D3 relaxation, 6 runs (80 atoms): 220 to 1,213 s each on 16 vCPUs (AMD EPYC, Intel Xeon).", "r²SCAN-D3 single point, 6 runs (80 atoms): 9 to 20 s each on 16 vCPUs (AMD EPYC, Intel Xeon).", "HSE06 single point, 6 runs (80 atoms): 24 to 80 s each on 16 vCPUs (AMD EPYC, Intel Xeon)."]}